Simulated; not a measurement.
{"formula": "CaPt12B6", "space_group": "R-3m", "property": "orbital make-up of the electronic states", "method": {"name": "r²SCAN, with Löwdin's projections of the states", "program": "our DFT code", "known_error": "In our tests on 61 crystals, our DFT code and VASP agreed within 0.05 eV on a centre and 1 point on a share nine times in ten, but another choice of orbitals often changes a share by 10 to 60% of itself, and typically moves a centre by 0.1 eV, or by 0.3 for an early metal's d and 0.7 for a metal's p."}, "notes": ["Our DFT code projects the states on free atoms' orbitals, made orthogonal by Löwdin's method, and our own script averages over energy, so counts and shares are approximate.", "A shell's centre is the mean energy of the middle 80% of its filled states, over all its element's atoms, and its marks are the means around their 10% and 90% points. Its count includes its share of the bonds, so a formally empty shell has one too.", "Energies are from the Fermi level, and states are counted down to −12 eV, or −17 for B 2p. A shell may have gaps between its marks, so its centre is a mean and needn't be a level. Weight in a distant band can pull a mark far out, and the centre too.", "Densities of states are of both spins, and are converged to about 5%, except beside narrow peaks and in dips. Those at the Fermi level are averaged over about 0.1 eV, so beside a steep edge they take in its tail.", "The rest of the states lies in shells that aren't named, such as most elements' outer s, or in no orbital, as between the atoms. Most metals' empty p shells aren't projected on, so their neighbours' counts and shares take in part of that weight.", "The empty d shell of Ca is projected on for the shares, and not for the counts.", "The d shell of Ca is wide enough to take in part of the neighbours' states, so its weight at the Fermi level can be too high.", "These states are calculated without spin–orbit coupling, which would split Pt 5d."], "structure": {"cell": {"a": 11.011, "c": 7.975}, "sites": [["Ca", "3a", 0, 0, 0], ["Pt", "18g", 0.3764, 0, 0.5], ["Pt", "18h", 0.0959, 0.9041, 0.3738], ["B", "18h", 0.1188, 0.8812, 0.668]], "relaxed_in": "r²SCAN", "starting_structure": "a guess, made by putting other elements into another crystal's structure, and relaxing or resizing it with learned potentials"}, "values": {"filled_shells": {"Pt 5d": {"electrons_per_atom": 8.9, "centre_eV": -3.98, "lower_mark_eV": -7.0, "upper_mark_eV": -1.4}, "B 2p": {"electrons_per_atom": 2.5, "centre_eV": -5.36, "lower_mark_eV": -7.9, "upper_mark_eV": -1.6}}, "states_at_the_fermi_level_per_eV_per_atom": 0.3, "mean_states_per_eV_per_atom_in_ranges_from_the_fermi_level": {"−1.5 to 0 eV": 0.48, "−0.3 to 0 eV": 0.34, "0 to 0.3 eV": 0.32, "0 to 1.5 eV": 0.3}, "shares_at_the_fermi_level_percent": {"Pt 5d": 62, "B 2p": 21, "Ca 3d": 2, "the rest": 16}, "states_at_the_fermi_level_per_eV_per_atom_of_its_element": {"Ca 3d": 0.096, "Pt 5d": 0.3, "B 2p": 0.2}}, "ground_state": {"method": "r²SCAN", "program": "our DFT code", "energy_above_hull_meV_per_atom": 131, "magnetic_order": "none"}, "notes_on_the_results": {"notes": ["Within 1.5 eV of the Fermi level the density of states, per eV and atom and averaged over about 0.1 eV, is highest (0.90) at the lower end of that range. Within 1.5 eV of the Fermi level it is lowest (0.23) at +1.10 eV."]}, "run_times": {"this_property": ["Our DFT code, r²SCAN single point with density of states, 2 runs (19 atoms, 6×6×6 k-mesh, 11×11×11 k-mesh for the density of states): 46 to 59 s each on 16 vCPUs (Intel Xeon).", "Of these, the runs added for the analysis of the shells (methods run: r²SCAN) used 16 vCPU-minutes.", "Of these, the runs added for the analysis of the Fermi level (methods run: r²SCAN) used 12 vCPU-minutes.", "A calculation may also rest on runs that weren't added for it."]}}